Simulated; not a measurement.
{"material": "I4/mmm MoSi₂(001) on Fm-3m RbCl(100)", "family": "metals on semiconductors and insulators", "design": {"substrate": "RbCl", "film": "MoSi2", "fit": 1}, "method": "One abrupt interface between two stoichiometric slabs in vacuum, at 0 K, with the film strained to the substrate. Indices are on the axes of each space group's standard setting. Each crystal was relaxed beforehand in r²SCAN+rVV10 in VASP. The learned potential PET-MAD ranked its faces and endings, and with D3 chose the arrangement, and but for magnetic metals and some other magnets set the film's thinning and inner displacements and each slab's far face, which DFT holds as they are. r²SCAN+rVV10 in our DFT code (PAW, 480 eV, dipole correction) relaxed up to 6 Å on each side of the interface, and the same atoms of each slab alone, for up to three pairs of endings. The values are those of the pair with the highest work of separation less the cost of its two cuts, which is the potential's less what the bare slabs gain in DFT. Band edges are those of the unstrained bulk crystals in HSE06, plus any spin–orbit shift from r²SCAN in VASP, lined up by the atoms' potentials in each slab's middle, and followed to the interface along any field there.", "check_against_measurements": {"summary": "The barriers were compared with published measurements on 249 pairs, whatever face was measured and with a pair's two barriers related by its measured gap, and were 0.45 eV off for electrons and 0.53 for holes (root mean square), with the largest misses on wide gaps. Their differences between two substrates under one metal beat predicting none, though for electrons only narrowly without the gaps of over 5 eV, but those between two metals on one substrate didn't: they were 0.44 eV off against 0.38, though 70% of those measured at 0.2 eV or more had the right sign. The works were compared with those of 62 pairs, mostly from liquid drops on ceramics or glass and then raised by 28% (the median by which the solid metals' calculated surface energies exceed their liquids' measured surface tensions), and were 0.76 J/m² too high on average, most of all on nitrides, SiC and diamond, and their differences were worse than predicting none (1.04 against 0.54 J/m²). The dipole is unchecked. Where two metals' barriers were calculated to differ by 0.65 eV or more, the measured difference was typically a third of that, so a ranking of metals is the calculation's, and may not hold in real contacts. The 25 electron barriers that were calculated at 0.6 eV or less, with 1.5 eV or more for holes, were 0.5 eV too low on average. About a fifth of the library was added after this comparison: most of its magnets, ordered alloys and semimetals, every crystal of over 24 atoms, and those with Pr, Nd or a noble gas. Eleven electron barriers with those metals, seven of them Cr's, were then 0.77 eV off, or 0.43 without Cr on BN, which was 2.2 eV too low. Three more were stopped unfinished.", "properties": {"electron barrier": {"bar": "missed, with an error in a change of substrate of 0.63 eV, against a bar of 0.40 and 1.31 for predicting no change", "least_change_taken_as_resolved": "0.65 eV"}, "hole barrier": {"bar": "missed, with an error in a change of substrate of 0.80 eV, against a bar of 0.40 and 1.71 for predicting no change", "least_change_taken_as_resolved": "0.8 eV"}}, "failed": {"a barrier's change between two metals on one substrate": "an error of 0.44 eV, against a bar of 0.40 and 0.38 for predicting no change", "work of separation": "an error in a change of 1.04 J/m², against a bar of 0.45 and 0.54 for predicting no change"}}, "known_limit": "Against measurements of liquid metals on crystals with a gap, this method's works of separation did worse than predicting no change. They are those of ideal, clean faces, and can be many times the measured ones, above all on diamond, SiC and nitrides. Our DFT code often warns that a k-mesh, which is shifted off Γ, lacks the crystal's symmetry. For 107 bulk crystals with that warning, the HSE06 gaps were within 0.1 eV of VASP's. Its effect on the slabs is untested.", "warnings": ["Nothing tests how far the two crystals would react in time, or whether this interface could be grown. Other faces, endings or oxygen contents can give very different values."], "substrate": {"formula": "RbCl", "space_group": "Fm-3m", "lattice_lengths_A": [6.553, 6.553, 6.553], "face": "(100)", "cells_in_the_ending": 1, "outer_planes_before_relaxing": "RbCl, RbCl at 3.3 Å", "on_the_relaxed_bare_face": "each element's outermost atom lies at a depth of 0.0 Å for Cl and 0.0 Å for Rb", "hse06_gap_eV": 6.29, "r2scan_rvv10_gap_without_spin_orbit_coupling_eV": 5.52, "spin_orbit_coupling_included": true, "bare_ionisation_energy_eV": 6.95, "bare_electron_affinity_eV": 0.65}, "film": {"formula": "MoSi2", "space_group": "I4/mmm", "lattice_lengths_A": [3.198, 3.198, 7.817], "face": "(001)", "cells_in_the_ending": 1, "outer_planes_before_relaxing": "Si, Mo at 1.3 Å, Si at 2.6 Å", "on_the_relaxed_bare_face": "each element's outermost atom lies at a depth of 0.0 Å for Si and 1.2 Å for Mo", "note": "The lattice lengths are the unstrained crystal's, and the bare levels the strained film's.", "bare_work_function_eV": 4.63}, "fit": "2 cells of MoSi₂(001) on 1 of RbCl(100), with [1-10] along [011], in 21.5 Å² and 30 atoms; the film is strained by +2.5% and +2.5% in the plane and −0.4% along its normal", "values": {"electron_barrier_eV": 3.5, "hole_barrier_eV": 2.79, "work_of_separation_J_per_m2": 0.3, "shortest_distance_across_A": 3.86, "interface_dipole_eV": 0.47}, "standard_errors": {}, "definitions": {"electron_barrier_eV": "The substrate's conduction edge less the Fermi level.", "hole_barrier_eV": "The Fermi level less the substrate's valence edge.", "work_of_separation_J_per_m2": "The energy to part the interface into two relaxed slabs, with the film still strained.", "shortest_distance_across_A": "The shortest distance between an atom of the substrate and one of the film.", "interface_dipole_eV": "How far joining raises the film's levels against the substrate's, from where a common vacuum level puts them."}, "search": ["the learned potential PET-MAD, with D3's dispersion, relaxed 32 placings, and has a work of separation of 0.29 J/m² for this one", "RbCl ends, before relaxing and in one cell of its face, in RbCl, RbCl at 3.3 Å", "MoSi₂ ends, before relaxing and in one cell of its face, in Si, Mo at 1.3 Å, Si at 2.6 Å"], "other_endings": [], "bonding": "shortest distance across 3.86 Å (Si–Cl, the film's atom first); contacts within 1.17 times their covalent radii and 0.7 Å of both atoms' shortest: Mo–Rb 4.7 per nm² at 4.31 Å", "structure": {"cell_A": [[4.634, 0.0, 0.0], [0.0, 4.634, 0.0], [0.0, 0.0, 43.2]], "symbols": "Rb Cl Rb Cl Rb Cl Rb Cl Rb Cl Rb Cl Si Mo Si Si Mo Si Si Mo Si Si Mo Si Si Mo Si Si Mo Si", "substrate_atoms": 12, "positions_from_the_learned_potential_A": [[2.31, 2.32, 6.84], [4.63, 0.0, 6.84], [0.01, 0.01, 10.1], [2.32, 2.32, 10.09], [2.32, 2.32, 13.39], [0.0, 0.0, 13.39], [0.0, 0.0, 16.66], [2.32, 2.32, 16.66], [2.3, 2.3, 19.94], [4.62, 4.62, 19.94], [4.62, 4.62, 23.2], [2.3, 2.31, 23.18], [2.29, 4.57, 36.36], [2.28, 2.25, 35.16], [2.29, 4.57, 33.89], [2.28, 2.25, 32.61], [2.28, 4.57, 31.34], [2.28, 2.25, 30.06], [2.28, 4.57, 28.78], [2.28, 2.25, 27.54], [2.29, 4.56, 26.32], [4.6, 2.25, 36.36], [4.6, 4.57, 35.16], [4.6, 2.25, 33.89], [4.6, 4.57, 32.61], [4.6, 2.25, 31.34], [4.6, 4.57, 30.06], [4.6, 2.25, 28.78], [4.6, 4.57, 27.5], [4.6, 2.25, 26.32]], "relaxed_positions_A": [[2.31, 2.32, 6.84], [4.63, 0.0, 6.84], [0.01, 0.01, 10.1], [2.32, 2.32, 10.09], [2.32, 2.32, 13.39], [0.0, 0.0, 13.39], [0.0, 0.0, 16.66], [2.32, 2.32, 16.66], [2.3, 2.31, 19.94], [4.62, 4.62, 19.94], [4.62, 4.62, 23.19], [2.3, 2.3, 23.2], [2.29, 4.57, 36.37], [2.29, 2.25, 35.16], [2.29, 4.57, 33.9], [2.28, 2.25, 32.61], [2.28, 4.57, 31.35], [2.28, 2.25, 30.06], [2.28, 4.57, 28.78], [2.28, 2.25, 27.51], [2.28, 4.57, 26.32], [4.61, 2.25, 36.37], [4.6, 4.57, 35.16], [4.61, 2.25, 33.9], [4.6, 4.57, 32.61], [4.6, 2.25, 31.35], [4.6, 4.57, 30.06], [4.6, 2.25, 28.78], [4.6, 4.57, 27.49], [4.6, 2.26, 26.32]], "largest_force_eV_per_A": 0.061}, "run_times": ["structure search with the learned potential PET-MAD and D3 (30 atoms): 79 s on 16 vCPUs (AMD EPYC).", "r²SCAN+rVV10 potentials and edges of a bulk crystal in our DFT code (2 atoms): 4 s on 16 vCPUs (AMD EPYC).", "HSE06 band edges of a bulk crystal in our DFT code (2 atoms): 5 s on 16 vCPUs (AMD EPYC).", "r²SCAN+rVV10 relaxation of a slab in our DFT code, 3 runs (12 to 30 atoms): 19 to 79 s each on 16 vCPUs (Intel Xeon).", "r²SCAN+rVV10 single point of a slab in our DFT code, 3 runs (12 to 30 atoms): 13 to 75 s each on 16 vCPUs (Intel Xeon)."]}